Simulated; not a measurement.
{"property": "nucleation of a metal on a surface: a small cluster, flat against heaped", "metal": "Au", "atoms": 2, "substrate": "Ta(110)", "series": ["Au clusters on Ta(110), by the number of atoms", "Clusters of 2 atoms on Ta(110), by the metal", "Clusters of 2 Au atoms, by the substrate"], "slab": "The slab was cut from the bulk crystal, and its lowest 48 atoms are held. Its cell has 96 atoms.", "method": "Plane-wave PAW DFT, with a dipole correction, a 3×3 k-mesh and 0.15 eV of Gaussian smearing, from which the energies are extrapolated to none. r²SCAN+rVV10 (cutoff 450 eV) chose the structures. RPBE (420 eV) and PBEsol (420 eV) relaxed those again wherever they give a value, with no wider search. Each of these has its own lattice constant. In the DFT code each final energy had a search for lower electronic states with collinear spins, which doesn't try every magnetic order. There is no spin–orbit, zero-point or thermal term, and no vibrations were calculated. The free atom is in each method's lowest state, which needn't be the real atom's.", "search": "The learned potentials PET-MAD-S v1.6.0 and PET-OMat-S v1.0.0 (with D3) relaxed 200 random, grown and altered starts, and any that split or came within 4.3 Å of its periodic image was dropped. r²SCAN+rVV10 at 450 eV on a 2×2 k-mesh shifted off Γ began to relax 7 of their low structures, and went on with 6, of which 2 had the full settings. A potential also chose some of the relaxations' steps, but every structure here ends on DFT's own forces (at most 0.06 eV/Å, or 0.08 in the other relaxed methods).", "definitions": "A cluster is heaped if an atom sits on top of others, or stands over 1.2 Å above one and clearly further from the slab, so an upright one counts. Any other is called flat, and can be tilted, puckered or even three-dimensional. Either may be a saddle. One under which a bond of the slab has parted counts apart, as reacted. Reactions, alloying and defects weren't searched for. But for their difference, the energies are of the lower of flat and heaped, and a positive binding is a gain.", "known_errors": "This method missed our own marks against measurements. In r²SCAN+rVV10, dimers' binding on metals had a median error of 47% (0.09 eV; always guessing the measured median gives 34%), too strong in 6 of 14, with the right sign in 10 of 11 changes over 0.1 eV. Lone atoms' binding, nearly all on metals, had a median error of 26% (0.53 eV; always guessing the measured median gives 15%), too strong in 21 of 26, with the right sign in 48 of 62 changes over 0.1 eV. Whether the flat cluster of six is the lower gave the observed wetting in 50 of 59 pairs, and wrongly said 'wets' in 9 and 'does not wet' in 0, while guessing that metals alone are wetted gets 50. No nitride, silica or passivated face was among these. A search of twice the effort from another seed, on 25 random pairs of this sort, ended over 0.1 eV lower for 8 of 129 structures and as much higher for 1 (by at most 1.2 eV, or 11% of that one's binding against free atoms). It found 6 forms that the first hadn't, and missed 3. With a denser mesh (and a metal one layer thicker) or a wider sheet, the binding per atom of 12 clusters of four against free atoms moved by at most 0.09 eV (2%). Heaped less flat moved by at most 0.11 eV (10% of its mean size), but for one case whose new search missed the lowest heap, by 2.0 eV.", "energies_eV": {"binding per atom, against lone adatoms": {"r²SCAN+rVV10": -0.04, "RPBE": -0.07, "PBEsol": -0.02}, "binding of the last atom, against a lone adatom": {"r²SCAN+rVV10": -0.07, "RPBE": -0.14, "PBEsol": -0.04}, "energy per atom over the bulk metal": {"r²SCAN+rVV10": -0.91, "RPBE": -1.15, "PBEsol": -0.83}, "binding per atom, against free atoms": {"r²SCAN+rVV10": 4.73, "RPBE": 3.61, "PBEsol": 4.56}}, "agreement_on_the_sign": {"binding per atom, against lone adatoms": "too close to tell, as a value is within 0.04 eV of zero"}, "forms_not_found": {"heaped": "Of the heaped structures that r²SCAN+rVV10 followed, 2 became flat."}, "structures_in_r²SCAN+rVV10": {"surface_cell_ang": [[11.41, -8.07], [7.61, 10.76]], "flat": {"shape": "a line", "raised_atoms": 0, "distances_between_neighbours_ang": [3.05], "each_atom's_nearest_in_the_slab_ang": ["Ta 2.68, Ta 2.69, Ta 2.96", "Ta 2.67, Ta 2.69, Ta 2.96"], "heights_over_the_clean_slab's_highest_atom_but_H_ang": [2.05, 2.05], "largest_move_of_a_slab_atom_but_H_ang": 0.14, "bader_charge_e": -1.41, "atoms'_Hirshfeld_moments_muB": [0.0, 0.0], "moment_of_the_cell_muB": 0.0, "work_function_eV": 4.76, "binding_within_the_cluster_lifted_off_and_frozen_eV": 1.53, "binding_of_that_frozen_cluster_to_the_slab_eV": 7.92, "distance_to_its_periodic_image_ang": 11.6, "atoms_from_its_middle_ang": ["Au -0.53 1.43 0.00", "Au 0.53 -1.43 0.00"], "nearest_slab_atoms_ang": ["Ta -0.53 -2.81 -2.04", "Ta 0.53 2.81 -2.03", "Ta 1.47 0.12 -1.99", "Ta -1.47 -0.12 -1.99", "Ta -2.36 2.66 -1.98", "Ta 2.36 -2.66 -1.98"]}}, "lone_adatom": {"binding_against_the_free_atom_eV": {"r²SCAN+rVV10": 4.76, "RPBE": 3.68, "PBEsol": 4.58}, "in_r²SCAN+rVV10": {"each_atom's_nearest_in_the_slab_ang": ["Ta 2.67, Ta 2.67, Ta 3.01, Ta 3.03"], "heights_over_the_clean_slab's_highest_atom_but_H_ang": [2.02], "largest_move_of_a_slab_atom_but_H_ang": 0.12, "bader_charge_e": -0.73, "atoms'_Hirshfeld_moments_muB": [0.0], "moment_of_the_cell_muB": 0.0, "work_function_eV": 4.85}}, "free_atom's_unpaired_electrons": {"r²SCAN+rVV10": 1.0, "RPBE": 1.0, "PBEsol": 1.0}, "bulk_metal_cohesive_energy_eV": {"r²SCAN+rVV10": 3.82, "RPBE": 2.46, "PBEsol": 3.73}, "clean_slab_in_r²SCAN+rVV10": {"work_function_eV": 4.99}, "run_times": ["search for a cluster's structures on the learned potential PET-MAD-S v1.6.0, 2 runs (97 to 98 atoms): 190 to 197 s each on 8 vCPUs (AMD EPYC, Intel Xeon).", "search for a cluster's structures on the learned potential PET-OMat-S v1.0.0, 2 runs (97 to 98 atoms): 88 to 199 s each on 8 vCPUs (AMD EPYC).", "r²SCAN+rVV10 points of a first look at a cluster (first steps chosen on PET-MAD-S v1.6.0, corrected to them), in the DFT code, 6 runs (97 to 98 atoms): 331 to 862 s each on 8 vCPUs (AMD EPYC, Intel Xeon).", "r²SCAN+rVV10 points of a first look at a cluster (first steps chosen on PET-OMat-S v1.0.0, corrected to them), in the DFT code, 5 runs (97 to 98 atoms): 350 to 561 s each on 8 vCPUs (AMD EPYC).", "r²SCAN+rVV10 points that relax a cluster (first steps chosen on PET-MAD-S v1.6.0, corrected to them), in the DFT code, 4 runs (97 to 98 atoms): 417 to 2,259 s each on 8 vCPUs (AMD EPYC, Intel Xeon).", "r²SCAN+rVV10 points that relax a cluster (first steps chosen on PET-OMat-S v1.0.0, corrected to them), in the DFT code, 2 runs (98 atoms): 615 to 3,109 s each on 8 vCPUs (AMD EPYC).", "r²SCAN+rVV10 points that relax a cluster, with the search for lower states (first steps chosen on PET-MAD-S v1.6.0, corrected to them), in the DFT code, 3 runs (97 to 98 atoms): 950 to 1,279 s each on 32 vCPUs (AMD EPYC).", "RPBE points that relax a cluster, with the search for lower states (first steps chosen on PET-MAD-S v1.6.0, corrected to them), in the DFT code, 2 runs (97 to 98 atoms): 467 to 1,286 s each on 32 vCPUs (AMD EPYC, Intel Xeon).", "PBEsol points that relax a cluster, with the search for lower states (first steps chosen on PET-MAD-S v1.6.0, corrected to them), in the DFT code, 2 runs (97 to 98 atoms): 246 to 332 s each on 32 vCPUs (AMD EPYC, Intel Xeon).", "r²SCAN+rVV10 single points of a cluster lifted off its slab, with the search for lower states, in the DFT code (2 atoms): 26 s on 8 vCPUs (AMD EPYC).", "r²SCAN+rVV10 relaxation of a bulk metal in the DFT code, 2 runs (1 atoms): 8 to 12 s each on 8 vCPUs (AMD EPYC).", "r²SCAN+rVV10 relaxation of a clean slab (96 atoms): 1,043 s on 32 vCPUs (AMD EPYC).", "test of whether clusters break a slab's bonds, on the learned potential PET-MAD-S v1.6.0 (100 atoms): 103 s on 4 vCPUs (AMD EPYC).", "test of whether clusters break a slab's bonds, on the learned potential PET-OMat-S v1.0.0 (100 atoms): 79 s on 4 vCPUs (AMD EPYC).", "RPBE relaxation of a bulk metal in the DFT code, 2 runs (1 atoms): 7 to 9 s each on 8 vCPUs (AMD EPYC).", "RPBE relaxation of a clean slab, 2 runs (96 atoms): 118 to 890 s each on 16 vCPUs (AMD EPYC).", "PBEsol relaxation of a bulk metal in the DFT code, 2 runs (1 atoms): 7 to 8 s each on 8 vCPUs (AMD EPYC).", "PBEsol relaxation of a clean slab, 2 runs (96 atoms): 61 to 796 s each on 16 vCPUs (AMD EPYC).", "r²SCAN+rVV10 single point of a clean slab, with the search for lower states, in the DFT code (96 atoms): 1,718 s on 16 vCPUs (AMD EPYC).", "r²SCAN+rVV10 states of a free atom in the DFT code (1 atoms): 21 s on 8 vCPUs (AMD EPYC).", "RPBE single point of a clean slab, with the search for lower states, in the DFT code (96 atoms): 978 s on 16 vCPUs (AMD EPYC).", "RPBE states of a free atom in the DFT code (1 atoms): 9 s on 8 vCPUs (AMD EPYC).", "PBEsol single point of a clean slab, with the search for lower states, in the DFT code (96 atoms): 1,102 s on 16 vCPUs (AMD EPYC).", "PBEsol states of a free atom in the DFT code (1 atoms): 10 s on 8 vCPUs (AMD EPYC)."]}